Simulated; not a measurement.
{"property": "how strain changes a point defect's energies", "host": "zinc-blende InP", "formula": "InP", "defect": "Se on a site of P paired with a vacancy of In", "symbol": "Se_P–v_In", "method": "Plane-wave PAW DFT, in a supercell of 256 sites with one k-point away from Γ, Gaussian smearing of 0.01 eV and no symmetry, at 0 K and without vibrations, dispersion or spin–orbit coupling. Each charge starts from its own lowest site, structure and spin, which a search of many sites, rebonded shapes and random moves had found in r²SCAN and HSE06, without strain and with an older build. Other low shapes or spins were tried again here, and any that came lower was taken. HSE06 relaxed the atoms to 0.005 eV/Å without strain, and to 0.01 at each strain of the series. DD-r²SCAN and r²SCAN each moved the atoms again, without strain. Each method has its own lattice and elastic constants, and its cutoff's middle is 390 eV in HSE06, 450 eV in DD-r²SCAN and 450 eV in r²SCAN. DD-r²SCAN is a dielectric-dependent global hybrid on r²SCAN, whose 10.3% of exact exchange is the inverse of r²SCAN's optical permittivity. Each relaxed cell was searched for lower electronic states, with an open shell's net spin held. A strained one starts from the unstrained structure and magnetic order, so another form may come lower under strain. Dipoles come from the stress less the perfect supercell's, averaged over the defect's own symmetry. Charged formation energies have Kumagai and Oba's correction, with r²SCAN's static permittivity and its slope in the strain. Their dipoles take the band edge's own slope, in place of the program's estimated offset.", "known_error": "Against measurements, and as a share of their mean size, HSE06 missed the volumes of 12 dopants in Si, Ge, GaAs and diamond by 20% on average, the pressure shifts of 16 levels in Si, Ge, GaAs and InP by 19%, and the traceless dipoles of 6 defects in Si and diamond by 26%, with every clear sign right. Most of those levels' shifts are largely the band's own. No other host was checked, and so no oxide or nitride.", "definitions": "Strain and stress are positive in tension. The conventional cell's a lies along x and its b in the plane of x and y, and tensors are listed as xx, yy, zz, yz, xz and xy. The elastic dipole is minus the formation energy's slope in the strain, with the atoms' chemical potentials fixed. The relaxation volume is that energy's slope in the pressure, where 1 Å³ is 6.24 meV/GPa. It's the crystal's change of volume at a fixed number of sites. An atom's listed neighbours are only its nearest, and may leave out bonds that are over about a tenth longer. So these volumes and the series leave out the new site that a vacancy's atom may take elsewhere, which its formation volume and enthalpy would include. A charged defect's values depend on where its electrons go, and have the Fermi level tied to the valence band's top unless they name the conduction band. Where a strain splits either edge, dipoles and slopes take its mean, while the series takes the highest valence state and the lowest conduction one. Under biaxial strain the crystal is a film on the named plane with a free face, and under uniaxial stress a bar along the named direction with free sides, both by linear elasticity. Slopes are for the printed orientation under each equivalent plane or direction. The series takes at each sign the one that lowers the energy most, as if the defect could turn. Each charge is oriented and turned by itself, so the difference of two charges' printed slopes needn't be a level's.", "notes": ["At the charge 0: Another spin lay close in the search, so the spin is uncertain.", "By the search it can also take the charge +1, at which it wasn't strained."], "host_crystal": {"space_group": "F-43m", "a_b_c_Å": {"HSE06": [5.902, 5.902, 5.902], "DD-r²SCAN": [5.892, 5.892, 5.892], "r²SCAN": [5.907, 5.907, 5.907]}, "volume_per_atom_Å3": {"HSE06": 25.7, "DD-r²SCAN": 25.57, "r²SCAN": 25.76}, "bulk_modulus_GPa": {"HSE06": 69, "DD-r²SCAN": 71, "r²SCAN": 68}, "elastic_constants_in_HSE06_GPa": {"C11": 100, "C12": 54, "C44": 47}, "band_gap_eV": {"HSE06": 1.36, "DD-r²SCAN": 1.53, "r²SCAN": 1.03}, "gap_under_pressure_meV_per_GPa": {"HSE06": 88.5, "DD-r²SCAN": 87.7, "r²SCAN": 85.5}, "dipole_to_add_per_unit_charge_for_the_conduction_band_in_HSE06_eV": [6.1, 6.1, 6.1, 0.0, 0.0, 0.0]}, "states": [{"charge": 0, "net_spin_μB": 2, "structure_in_HSE06": {"point_group_within_0.04_Å": "m", "in_words": "One Se has 3 In at 2.64 to 2.66 Å, and lies 0.16 Å from a site of P, which in the perfect crystal has 4 neighbours at a mean 2.56 Å. A site of In, which in the perfect crystal has 4 neighbours at a mean 2.56 Å, is empty, with 1 P at 2.24 Å, 1 Se at 2.40 Å and 2 P at 2.70 Å from its middle. The host's other largest moves are P by 0.32 Å. The largest moments, in μB, are 0.67 on P and 0.67 on P.", "nearest_atoms_Å": ["Se 0.68 0.70 -0.70", "P 0.57 -2.01 2.01", "In -0.68 2.30 -2.30", "In 2.30 -0.71 -2.27", "In 2.30 2.27 0.71", "P -2.24 0.85 2.27", "P -2.24 -2.27 -0.85"]}, "Bader_charges_and_volumes_in_HSE06": "Se -0.81 e and 36.9 Å³; the perfect host's In +0.99 e and 21.4 Å³; the perfect host's P -0.99 e and 30.0 Å³", "elastic_dipole_eV": {"HSE06": [-1.9, -0.8, -0.8, -1.4, -0.7, 0.7], "DD-r²SCAN": [-2.7, -1.5, -1.5, -1.6, -0.8, 0.8], "r²SCAN": [-4.4, -3.7, -3.7, -1.7, -1.6, 1.6]}, "relaxation_volume_Å3": {"HSE06": -2.7, "DD-r²SCAN": -4.4, "r²SCAN": -9.2}, "slopes_of_the_formation_energy": {"meV_per_%_of_biaxial_strain": {"(0 0 1), (0 1 0)": {"HSE06": 18, "DD-r²SCAN": 26, "r²SCAN": 40}, "(1 0 0)": {"HSE06": -4, "DD-r²SCAN": 1, "r²SCAN": 26}}, "meV_per_%_of_strain_under_uniaxial_stress": {"[1 1 0], [1 0 -1]": {"HSE06": 2, "DD-r²SCAN": 4, "r²SCAN": 4}, "[1 -1 0], [1 0 1]": {"HSE06": 16, "DD-r²SCAN": 21, "r²SCAN": 36}, "[0 1 1]": {"HSE06": 12, "DD-r²SCAN": 16, "r²SCAN": 31}, "[0 1 -1]": {"HSE06": -16, "DD-r²SCAN": -16, "r²SCAN": -5}}}}, {"charge": -1, "net_spin_μB": 1, "structure_in_HSE06": {"point_group_within_0.04_Å": "m", "in_words": "One Se has 3 In at 2.64 to 2.66 Å, and lies 0.15 Å from a site of P, which in the perfect crystal has 4 neighbours at a mean 2.56 Å. A site of In, which in the perfect crystal has 4 neighbours at a mean 2.56 Å, is empty, with 2 P at 2.25 to 2.26 Å, 1 Se at 2.41 Å and 1 P at 2.70 Å from its middle. The host's other largest moves are P by 0.30 Å and P by 0.30 Å. The largest moments, in μB, are 0.67 on P.", "nearest_atoms_Å": ["Se 0.69 0.70 -0.69", "P 0.60 -1.99 2.02", "P -2.02 -1.99 -0.60", "In -0.70 2.26 -2.31", "In 2.31 2.26 0.70", "In 2.28 -0.73 -2.28", "P -2.26 0.84 2.26"]}, "Bader_charges_and_volumes_in_HSE06": "Se -0.80 e and 35.7 Å³", "elastic_dipole_eV": {"HSE06": [-3.9, -4.6, -3.9, -1.3, 0.8, 1.3], "DD-r²SCAN": [-4.4, -5.2, -4.4, -1.4, 1.0, 1.4], "r²SCAN": [-4.8, -5.8, -4.8, -1.6, 1.0, 1.6]}, "relaxation_volume_Å3": {"HSE06": -9.5, "DD-r²SCAN": -10.5, "r²SCAN": -12.1}, "relaxation_volume_with_the_Fermi_level_at_the_conduction_band_Å3": {"HSE06": -23.7, "DD-r²SCAN": -24.5, "r²SCAN": -25.8}, "slopes_of_the_formation_energy": {"meV_per_%_of_biaxial_strain": {"(0 0 1), (1 0 0)": {"HSE06": 43, "DD-r²SCAN": 48, "r²SCAN": 54}, "(0 1 0)": {"HSE06": 28, "DD-r²SCAN": 31, "r²SCAN": 33}}, "meV_per_%_of_strain_under_uniaxial_stress": {"[1 1 0], [0 1 -1]": {"HSE06": 8, "DD-r²SCAN": 9, "r²SCAN": 11}, "[1 -1 0], [0 1 1]": {"HSE06": 34, "DD-r²SCAN": 38, "r²SCAN": 43}, "[1 0 -1]": {"HSE06": 23, "DD-r²SCAN": 25, "r²SCAN": 26}, "[1 0 1]": {"HSE06": 6, "DD-r²SCAN": 6, "r²SCAN": 7}}}}, {"charge": -2, "net_spin_μB": 0, "structure_in_HSE06": {"point_group_within_0.04_Å": "3m", "in_words": "One Se has 3 In at 2.64 Å, and lies on a site of P, which in the perfect crystal has 4 neighbours at a mean 2.56 Å. A site of In, which in the perfect crystal has 4 neighbours at a mean 2.56 Å, is empty, with 3 P at 2.26 Å and 1 Se at 2.41 Å from its middle.", "nearest_atoms_Å": ["Se -0.70 0.70 0.70", "P -0.61 -2.00 -2.00", "P 2.00 0.61 -2.00", "P 2.00 -2.00 0.61", "In -2.27 2.27 -0.72", "In -2.27 -0.72 2.27", "In 0.72 2.27 2.27"]}, "Bader_charges_and_volumes_in_HSE06": "Se -0.79 e and 34.7 Å³", "elastic_dipole_eV": {"HSE06": [-6.3, -6.3, -6.3, 0.0, 0.0, 0.0], "DD-r²SCAN": [-6.6, -6.6, -6.6, 0.0, 0.0, 0.0], "r²SCAN": [-6.7, -6.7, -6.7, 0.0, 0.0, 0.0]}, "relaxation_volume_Å3": {"HSE06": -14.6, "DD-r²SCAN": -14.9, "r²SCAN": -15.7}, "relaxation_volume_with_the_Fermi_level_at_the_conduction_band_Å3": {"HSE06": -43.0, "DD-r²SCAN": -43.0, "r²SCAN": -43.1}, "slopes_of_the_formation_energy": {"meV_per_%_of_biaxial_strain": {"(0 0 1), (0 1 0), (1 0 0)": {"HSE06": 59, "DD-r²SCAN": 60, "r²SCAN": 61}}, "meV_per_%_of_strain_under_uniaxial_stress": {"[1 1 0], [1 -1 0], [1 0 -1], [0 1 1], [0 1 -1], [1 0 1]": {"HSE06": 29, "DD-r²SCAN": 30, "r²SCAN": 30}}}}], "levels": [{"transition": "(0/-1)", "above_the_valence_band_eV": {"HSE06": 0.43, "DD-r²SCAN": 0.46, "r²SCAN": 0.23}, "growth_of_its_distance_from_the_valence_band_meV_per_GPa": {"HSE06": -43, "DD-r²SCAN": -38, "r²SCAN": -18}, "growth_of_its_distance_from_the_conduction_band_meV_per_GPa": {"HSE06": 131, "DD-r²SCAN": 126, "r²SCAN": 103}}, {"transition": "(-1/-2)", "above_the_valence_band_eV": {"HSE06": 0.7, "DD-r²SCAN": 0.74, "r²SCAN": 0.48}, "growth_of_its_distance_from_the_valence_band_meV_per_GPa": {"HSE06": -32, "DD-r²SCAN": -27, "r²SCAN": -23}, "growth_of_its_distance_from_the_conduction_band_meV_per_GPa": {"HSE06": 121, "DD-r²SCAN": 115, "r²SCAN": 108}}], "agreement_of_the_methods": "Each of the defect's volumes and slopes has 3 methods. Of the 21 that aren't close to zero, they differ on the sign of 1 (the biaxial slope for the charge 0 on (1 0 0)), and their range is a median 21% of the largest size. They agree on the order of the charges' volumes.", "series_in_HSE06": {"hydrostatic_pressure": {"volume_change_%": [-1.5, 0.0, 1.5], "pressure_GPa": [1.08, 0.0, -1.0], "band_gap_eV": [1.456, 1.364, 1.272], "charge_0": {"change_in_formation_energy_meV": [-31, 0, 5], "mean_distance_from_Se_to_its_3_nearest_In_Å": [2.645, 2.654, 2.662], "mean_distance_from_an_empty_site_of_In_to_its_neighbours_Å": [2.441, 2.51, 2.572]}, "charge_-1": {"change_in_formation_energy_meV": [-75, 0, 50], "mean_distance_from_Se_to_its_3_nearest_In_Å": [2.639, 2.647, 2.657], "mean_distance_from_an_empty_site_of_In_to_its_neighbours_Å": [2.347, 2.404, 2.459]}, "charge_-2": {"change_in_formation_energy_meV": [-110, 0, 84], "mean_distance_from_Se_to_its_3_nearest_In_Å": [2.634, 2.643, 2.653], "mean_distance_from_an_empty_site_of_In_to_its_neighbours_Å": [2.253, 2.3, 2.348]}, "(0/-1)_above_the_valence_band_eV": [0.386, 0.43, 0.475], "(-1/-2)_above_the_valence_band_eV": [0.667, 0.701, 0.736]}, "biaxial_strain_on_(0 0 1)_unless_another_is_named": {"strain_%": [-2.0, -1.0, 0.0, 1.0, 2.0], "stress_GPa": [-2.05, -0.99, 0.0, 0.94, 1.82], "volume_change_per_unit_strain": 0.93, "band_gap_eV": [1.398, 1.384, 1.364, 1.24, 1.119], "rise_of_the_valence_top_beyond_its_mean_slope_meV": [75, 36, 0, 66, 127], "what_spin–orbit_coupling_would_add_to_that_rise_meV": [-3, -2, 0, -21, -28], "charge_0": {"plane": ["(0 0 1)", "(0 0 1)", null, "(1 0 0)", "(1 0 0)"], "change_in_formation_energy_meV": [-107, -34, 0, -14, -46], "mean_distance_from_Se_to_its_3_nearest_In_Å": [2.644, 2.649, 2.654, 2.66, 2.667], "mean_distance_from_an_empty_site_of_In_to_its_neighbours_Å": [2.397, 2.464, 2.51, 2.545, 2.583]}, "charge_-1": {"plane": ["(0 0 1)", "(0 0 1)", null, "(0 1 0)", "(0 1 0)"], "change_in_formation_energy_meV": [-221, -93, 0, -47, -108], "mean_distance_from_Se_to_its_3_nearest_In_Å": [2.635, 2.642, 2.647, 2.653, 2.658], "mean_distance_from_an_empty_site_of_In_to_its_neighbours_Å": [2.322, 2.367, 2.404, 2.436, 2.47]}, "charge_-2": {"change_in_formation_energy_meV": [-310, -142, 0, -82, -174], "mean_distance_from_Se_to_its_3_nearest_In_Å": [2.633, 2.638, 2.643, 2.649, 2.655], "mean_distance_from_an_empty_site_of_In_to_its_neighbours_Å": [2.245, 2.272, 2.3, 2.331, 2.362]}, "(0/-1)_above_the_valence_band_eV": [0.316, 0.371, 0.43, 0.397, 0.368], "(-1/-2)_above_the_valence_band_eV": [0.612, 0.652, 0.701, 0.667, 0.635]}, "uniaxial_stress_along_[1 1 0]_unless_another_is_named": {"strain_%": [-1.0, 0.0, 1.0], "stress_GPa": [-0.97, 0.0, 0.94], "volume_change_per_unit_strain": 0.46, "band_gap_eV": [1.339, 1.364, 1.302], "rise_of_the_valence_top_beyond_its_mean_slope_meV": [51, 0, 32], "what_spin–orbit_coupling_would_add_to_that_rise_meV": [-18, 0, -8], "charge_0": {"direction": ["[1 -1 0]", null, "[0 1 -1]"], "change_in_formation_energy_meV": [-25, 0, -19], "mean_distance_from_Se_to_its_3_nearest_In_Å": [2.65, 2.654, 2.655], "mean_distance_from_an_empty_site_of_In_to_its_neighbours_Å": [2.483, 2.51, 2.524]}, "charge_-1": {"direction": ["[1 -1 0]", null, "[1 0 1]"], "change_in_formation_energy_meV": [-94, 0, -30], "mean_distance_from_Se_to_its_3_nearest_In_Å": [2.643, 2.647, 2.652], "mean_distance_from_an_empty_site_of_In_to_its_neighbours_Å": [2.382, 2.404, 2.419]}, "charge_-2": {"change_in_formation_energy_meV": [-137, 0, -40], "mean_distance_from_Se_to_its_3_nearest_In_Å": [2.64, 2.643, 2.648], "mean_distance_from_an_empty_site_of_In_to_its_neighbours_Å": [2.287, 2.3, 2.316]}, "(0/-1)_above_the_valence_band_eV": [0.361, 0.43, 0.419], "(-1/-2)_above_the_valence_band_eV": [0.658, 0.701, 0.692]}}, "run_times": ["r²SCAN relaxation and search for lower states of the perfect supercell, in the DFT code (256 atoms): 167 s on 32 vCPUs (AMD EPYC).", "r²SCAN relaxation, in the DFT code, 5 runs (255 atoms): 306 to 645 s each on 32 vCPUs (AMD EPYC 9755, Intel Xeon 6975P-C).", "r²SCAN relaxation, in the DFT code, 4 runs (255 atoms): 248 to 298 s each on 16 vCPUs (AMD EPYC 9755, Intel Xeon 6975P-C).", "HSE06 relaxation and search for lower states of the perfect supercell, in the DFT code (256 atoms): 72 s on one H200.", "HSE06 relaxation, in the DFT code, 2 runs (255 atoms): 37 to 66 s each on one H100.", "HSE06 relaxation and search for lower states, in the DFT code, 3 runs (255 atoms): 76 to 87 s each on one H100.", "HSE06 relaxations and searches for lower states under strain of the perfect supercell, in the DFT code, 7 runs (256 atoms): 112 to 225 s each on one H200.", "HSE06 relaxations and searches for lower states under strain, in the DFT code, 3 runs (255 atoms): 609 to 676 s each on one H100.", "HSE06 relaxations and searches for lower states under strain of the perfect supercell, in the DFT code (256 atoms): 220 s on one H100.", "DD-r²SCAN relaxation and search for lower states of the perfect supercell, in the DFT code (256 atoms): 83 s on one H200.", "DD-r²SCAN relaxation and search for lower states, in the DFT code, 3 runs (255 atoms): 105 to 121 s each on one H100.", "r²SCAN relaxation and search for lower states, in the DFT code, 3 runs (255 atoms): 324 to 1,324 s each on 32 vCPUs (AMD EPYC 9755, Intel Xeon 6975P-C)."]}